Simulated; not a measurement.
{"material": "Fm-3m K₂PdCl₆(110) on Fd-3m Ag₂MoO₄(110)", "family": "junctions of semiconductors and insulators", "design": {"substrate": "Ag2MoO4", "film": "K2PdCl6", "fit": 1}, "method": "One abrupt interface between two stoichiometric slabs in vacuum, at 0 K, with the film strained to the substrate. Indices are on the axes of each space group's standard setting. Each crystal was relaxed beforehand in r²SCAN+rVV10 in VASP. The learned potential PET-MAD ranked its faces and endings, and with D3 chose the arrangement, and but for magnetic metals and some other magnets set the film's thinning and inner displacements and each slab's far face, which DFT holds as they are. r²SCAN+rVV10 in our DFT code (PAW, 480 eV, dipole correction) relaxed up to 6 Å on each side of the interface, and the same atoms of each slab alone, for up to three pairs of endings. The values are those of the pair with the highest work of separation less the cost of its two cuts, which is the potential's less what the bare slabs gain in DFT. Band edges are those of the unstrained bulk crystals in HSE06, plus any spin–orbit shift from r²SCAN in VASP, lined up by the atoms' potentials in each slab's middle, and followed to the interface along any field there.", "check_against_measurements": {"summary": "The valence offsets were compared with published measurements on 103 pairs, whatever face was measured, and the conduction offsets on 40, many of them derived from measured gaps. They were 0.91 and 0.93 eV off (root mean square). Half of the valence offsets were within 0.38 eV, but 19 missed by over 1 eV, and the worst by 3.9 eV. Sorted afterwards, those with a face that is said to be made neutral by a partly filled plane, or with a warning of a field, did no better than predicting no change, and those with a gap of over 6 eV were about 1.2 eV off. The work and the dipole are unchecked. About a fifth of the library was added after this comparison: most of its magnets, ordered alloys and semimetals, every crystal of over 24 atoms, and those with Pr, Nd or a noble gas.", "properties": {"valence offset": {"bar": "missed, with a mean error in a change of 0.92 eV, against a bar of 0.35 and 1.76 for predicting no change", "least_change_taken_as_resolved": "0.95 eV"}, "conduction offset": {"bar": "missed, with a mean error in a change of 0.70 eV, against a bar of 0.35 and 1.42 for predicting no change", "least_change_taken_as_resolved": "0.95 eV"}}}, "known_limit": "Our DFT code often warns that a k-mesh, which is shifted off Γ, lacks the crystal's symmetry. For 107 bulk crystals with that warning, the HSE06 gaps were within 0.1 eV of VASP's. Its effect on the slabs is untested.", "warnings": ["Nothing tests how far the two crystals would react in time, or whether this interface could be grown. Other faces, endings or oxygen contents can give very different values."], "caution": "Some of these results are doubtful; see the notes after them.", "substrate": {"formula": "Ag2MoO4", "space_group": "Fd-3m", "lattice_lengths_A": [9.24, 9.24, 9.24], "face": "(110)", "cells_in_the_ending": 1, "outer_planes_before_relaxing": "AgO₂, Ag₂Mo₂O₄ at 1.6 Å (the cut goes through a plane of Ag₂O₄, and leaves it partly filled, with AgO₂)", "on_the_relaxed_bare_face": "each element's outermost atom lies at a depth of 0.0 Å for O, 0.3 Å for Ag and 1.2 Å for Mo", "hse06_gap_eV": 3.5, "r2scan_rvv10_gap_without_spin_orbit_coupling_eV": 2.34, "spin_orbit_coupling_included": true, "bare_ionisation_energy_eV": 6.99, "bare_electron_affinity_eV": 3.49}, "film": {"formula": "K2PdCl6", "space_group": "Fm-3m", "lattice_lengths_A": [9.62, 9.62, 9.62], "face": "(110)", "cells_in_the_ending": 1, "outer_planes_before_relaxing": "Cl₂, K₂PdCl₂ at 1.6 Å (the cut goes through a plane of Cl₄, and leaves it partly filled, with Cl₂)", "on_the_relaxed_bare_face": "each element's outermost atom lies at a depth of 0.0 Å for Cl, 1.6 Å for Pd and 1.8 Å for K", "note": "The lattice lengths are the unstrained crystal's, and the bare levels the strained film's.", "hse06_gap_eV": 2.14, "r2scan_rvv10_gap_without_spin_orbit_coupling_eV": 1.23, "spin_orbit_coupling_included": true, "bare_ionisation_energy_eV": 8.2, "bare_electron_affinity_eV": 6.06}, "fit": "1 cell of K₂PdCl₆(110) on 1 of Ag₂MoO₄(110), with [1-10] along [1-10], in 60.4 Å² and 147 atoms; the film is strained by −4.0% and −4.0% in the plane and +4.3% along its normal", "values": {"valence_offset_eV": -0.88, "conduction_offset_eV": -2.24, "work_of_separation_J_per_m2": 0.76, "shortest_distance_across_A": 2.5, "interface_dipole_eV": 0.33, "alignment": "staggered (type II), with the lower conduction edge in K₂PdCl₆ and the higher valence edge in Ag₂MoO₄"}, "standard_errors": {}, "definitions": {"valence_offset_eV": "The film's valence edge less the substrate's.", "conduction_offset_eV": "The film's conduction edge less the substrate's.", "work_of_separation_J_per_m2": "The energy to part the interface into two relaxed slabs, with the film still strained.", "shortest_distance_across_A": "The shortest distance between an atom of the substrate and one of the film.", "interface_dipole_eV": "How far joining raises the film's levels against the substrate's, from where a common vacuum level puts them."}, "search": ["the learned potential PET-MAD, with D3's dispersion, relaxed 32 placings, and has a work of separation of 0.74 J/m² for this one", "Ag₂MoO₄ ends, before relaxing and in one cell of its face, in AgO₂, Ag₂Mo₂O₄ at 1.6 Å (the cut goes through a plane of Ag₂O₄, and leaves it partly filled, with AgO₂)", "K₂PdCl₆ ends, before relaxing and in one cell of its face, in Cl₂, K₂PdCl₂ at 1.6 Å (the cut goes through a plane of Cl₄, and leaves it partly filled, with Cl₂)"], "other_endings": [], "bonding": "shortest distance across 2.50 Å (Cl–Ag, the film's atom first); contacts within 1.17 times their covalent radii and 0.7 Å of both atoms' shortest: Cl–Ag 6.6 per nm² at 2.50–2.79 Å, K–O 5.0 per nm² at 2.80–2.89 Å", "structure": {"cell_A": [[6.534, 0.0, 0.0], [0.0, 9.24, 0.0], [0.0, 0.0, 60.48]], "symbols": "Ag O O Ag Ag Mo Mo O O O O O O Ag Ag O O Ag Ag Mo Mo O O O O O O Ag Ag O O Ag Ag Mo Mo O O O O O O Ag Ag O O Ag Ag Mo Mo O O O O O O Ag Ag O O Ag Ag Mo Mo O O O O O O Ag Ag O O Ag Ag Mo Mo O O O O O O Ag Cl Cl K K Pd Cl Cl Cl Cl Cl Cl K K Pd Cl Cl Cl Cl Cl Cl K K Pd Cl Cl Cl Cl Cl Cl K K Pd Cl Cl Cl Cl Cl Cl K K Pd Cl Cl Cl Cl Cl Cl K K Pd Cl Cl Cl Cl Cl Cl K K Pd Cl Cl Cl Cl", "substrate_atoms": 84, "positions_from_the_learned_potential_A": [[0.5, 8.7, 8.25], [3.54, 0.6, 7.92], [6.44, 1.49, 7.95], [4.96, 5.6, 9.43], [1.75, 5.44, 9.35], [3.47, 8.62, 9.1], [6.42, 2.38, 9.46], [1.39, 3.34, 9.59], [2.17, 7.41, 8.63], [5.0, 3.45, 9.49], [5.07, 7.75, 9.14], [6.35, 1.23, 10.84], [3.14, 0.18, 10.64], [3.24, 3.16, 11.05], [0.04, 8.08, 11.11], [0.1, 5.69, 11.27], [3.3, 6.02, 11.24], [1.7, 1.15, 12.53], [4.73, 1.18, 12.6], [0.03, 4.61, 12.68], [3.27, 6.99, 12.7], [4.72, 8.01, 12.75], [5.08, 3.62, 12.6], [1.79, 7.99, 12.74], [1.45, 3.54, 12.68], [3.27, 5.9, 14.11], [0.0, 5.65, 14.11], [0.0, 8.08, 14.29], [3.27, 3.46, 14.29], [3.27, 1.03, 14.47], [0.0, 1.28, 14.47], [4.9, 5.77, 15.93], [1.63, 5.77, 15.93], [3.27, 0.0, 15.93], [0.0, 2.31, 15.93], [1.45, 3.34, 15.93], [1.81, 8.21, 15.93], [5.08, 3.34, 15.93], [4.72, 8.21, 15.93], [0.0, 1.28, 17.38], [3.27, 1.03, 17.38], [3.27, 3.46, 17.56], [0.0, 8.08, 17.56], [0.0, 5.65, 17.74], [3.27, 5.9, 17.74], [1.63, 1.16, 19.19], [4.9, 1.16, 19.19], [0.0, 4.62, 19.19], [3.27, 6.93, 19.19], [4.72, 7.96, 19.19], [5.08, 3.59, 19.19], [1.81, 7.96, 19.19], [1.45, 3.59, 19.19], [3.27, 5.9, 20.65], [0.0, 5.65, 20.65], [0.0, 8.08, 20.83], [3.27, 3.46, 20.83], [3.27, 1.03, 21.01], [0.0, 1.28, 21.01], [5.03, 5.75, 22.53], [1.44, 5.75, 22.55], [3.26, 9.22, 22.44], [6.53, 2.31, 22.45], [1.46, 3.32, 22.48], [1.81, 8.2, 22.41], [5.1, 3.37, 22.45], [4.72, 8.19, 22.44], [6.49, 1.22, 23.84], [3.27, 0.99, 23.88], [3.34, 3.37, 24.22], [6.43, 7.76, 24.08], [0.32, 5.49, 24.86], [3.26, 5.76, 24.05], [1.42, 0.9, 25.66], [4.98, 0.84, 25.68], [0.2, 4.21, 26.09], [3.16, 6.8, 25.52], [4.66, 7.71, 25.64], [5.23, 3.29, 25.78], [1.81, 7.96, 25.43], [1.63, 3.13, 25.92], [2.92, 5.8, 26.94], [0.16, 4.84, 27.71], [3.54, 3.68, 27.42], [2.8, 0.7, 52.55], [6.07, 0.71, 52.56], [1.17, 7.74, 50.72], [1.17, 2.92, 50.72], [4.44, 0.71, 50.94], [4.44, 3.03, 50.95], [4.44, 7.62, 50.94], [6.02, 0.71, 49.22], [2.86, 0.71, 49.22], [6.1, 5.33, 49.01], [2.78, 5.33, 49.02], [4.44, 2.97, 47.33], [4.44, 7.68, 47.32], [1.17, 5.33, 47.34], [1.17, 7.64, 47.33], [1.17, 3.01, 47.33], [2.78, 5.32, 45.66], [6.11, 5.33, 45.66], [2.84, 0.71, 45.46], [6.04, 0.71, 45.46], [1.18, 7.61, 43.79], [1.17, 3.04, 43.78], [4.44, 0.71, 43.79], [4.44, 3.02, 43.78], [4.44, 7.64, 43.79], [6.04, 0.7, 42.11], [2.84, 0.71, 42.11], [6.1, 5.33, 41.91], [2.78, 5.33, 41.91], [4.44, 2.99, 40.24], [4.44, 7.66, 40.24], [1.18, 5.33, 40.24], [1.18, 7.64, 40.24], [1.17, 3.02, 40.24], [2.78, 5.32, 38.57], [6.11, 5.33, 38.57], [2.84, 0.71, 38.36], [6.04, 0.71, 38.37], [1.18, 7.61, 36.69], [1.17, 3.04, 36.69], [4.44, 0.71, 36.69], [4.44, 3.02, 36.69], [4.44, 7.64, 36.69], [6.04, 0.7, 35.02], [2.84, 0.71, 35.02], [6.1, 5.33, 34.82], [2.78, 5.33, 34.82], [4.44, 3.0, 33.26], [4.4, 7.66, 33.23], [1.17, 5.37, 33.14], [1.16, 7.67, 33.24], [1.19, 3.03, 33.08], [2.76, 5.44, 31.42], [6.06, 5.42, 31.48], [2.64, 0.34, 30.86], [5.87, 0.58, 31.37], [1.22, 7.1, 28.95], [0.99, 3.06, 29.96], [4.49, 0.61, 29.49], [4.3, 2.96, 29.72], [4.6, 7.56, 29.23], [6.37, 0.84, 28.04], [3.06, 0.76, 27.61]], "relaxed_positions_A": [[0.5, 8.7, 8.25], [3.54, 0.6, 7.92], [6.44, 1.49, 7.95], [4.96, 5.6, 9.43], [1.75, 5.44, 9.35], [3.47, 8.62, 9.1], [6.42, 2.38, 9.46], [1.39, 3.34, 9.59], [2.17, 7.41, 8.63], [5.0, 3.45, 9.49], [5.07, 7.75, 9.14], [6.35, 1.23, 10.84], [3.14, 0.18, 10.64], [3.24, 3.16, 11.05], [0.04, 8.08, 11.11], [0.1, 5.69, 11.27], [3.3, 6.02, 11.24], [1.7, 1.15, 12.53], [4.73, 1.18, 12.6], [0.03, 4.61, 12.68], [3.27, 6.99, 12.7], [4.72, 8.01, 12.75], [5.08, 3.62, 12.6], [1.79, 7.99, 12.74], [1.45, 3.54, 12.68], [3.27, 5.9, 14.11], [0.0, 5.65, 14.11], [0.0, 8.08, 14.29], [3.27, 3.46, 14.29], [3.27, 1.03, 14.47], [0.0, 1.28, 14.47], [4.9, 5.77, 15.93], [1.63, 5.77, 15.93], [3.27, 0.0, 15.93], [0.0, 2.31, 15.93], [1.45, 3.34, 15.93], [1.81, 8.21, 15.93], [5.08, 3.34, 15.93], [4.72, 8.21, 15.93], [0.0, 1.28, 17.38], [3.27, 1.03, 17.38], [3.27, 3.46, 17.56], [0.0, 8.08, 17.56], [0.0, 5.65, 17.74], [3.27, 5.9, 17.74], [1.63, 1.16, 19.19], [4.9, 1.16, 19.19], [0.0, 4.62, 19.19], [3.27, 6.93, 19.19], [4.72, 7.96, 19.19], [5.08, 3.59, 19.19], [1.81, 7.96, 19.19], [1.45, 3.59, 19.19], [3.27, 5.9, 20.65], [0.0, 5.65, 20.65], [0.0, 8.08, 20.83], [3.27, 3.46, 20.83], [3.27, 1.03, 21.01], [0.0, 1.28, 21.01], [4.95, 5.74, 22.46], [1.44, 5.75, 22.52], [3.28, 9.22, 22.44], [6.55, 2.29, 22.47], [1.48, 3.29, 22.5], [1.82, 8.22, 22.43], [5.12, 3.35, 22.47], [4.73, 8.18, 22.45], [6.53, 1.21, 23.88], [3.31, 1.01, 23.89], [3.34, 3.41, 24.18], [6.39, 7.72, 24.08], [0.38, 5.54, 24.92], [3.23, 5.8, 24.06], [1.51, 0.94, 25.64], [4.99, 0.86, 25.66], [0.21, 4.24, 26.12], [3.08, 6.83, 25.54], [4.58, 7.72, 25.68], [5.22, 3.36, 25.77], [1.74, 8.02, 25.46], [1.62, 3.12, 25.94], [2.85, 5.82, 26.97], [0.16, 4.83, 27.76], [3.53, 3.72, 27.41], [2.79, 0.68, 52.51], [6.06, 0.69, 52.51], [1.17, 7.72, 50.67], [1.16, 2.9, 50.67], [4.43, 0.69, 50.89], [4.43, 3.01, 50.9], [4.43, 7.6, 50.89], [6.02, 0.69, 49.18], [2.85, 0.69, 49.17], [6.09, 5.31, 48.97], [2.77, 5.31, 48.97], [4.44, 2.95, 47.28], [4.43, 7.67, 47.28], [1.17, 5.31, 47.29], [1.17, 7.62, 47.28], [1.17, 2.99, 47.28], [2.77, 5.3, 45.61], [6.1, 5.31, 45.61], [2.83, 0.69, 45.41], [6.04, 0.69, 45.41], [1.17, 7.59, 43.74], [1.17, 3.02, 43.74], [4.44, 0.69, 43.74], [4.44, 3.0, 43.73], [4.43, 7.62, 43.74], [6.04, 0.68, 42.06], [2.83, 0.69, 42.06], [6.1, 5.31, 41.86], [2.77, 5.31, 41.86], [4.44, 2.97, 40.19], [4.43, 7.64, 40.19], [1.17, 5.31, 40.19], [1.17, 7.62, 40.19], [1.17, 3.0, 40.19], [2.77, 5.3, 38.52], [6.1, 5.31, 38.52], [2.83, 0.69, 38.32], [6.04, 0.69, 38.32], [1.17, 7.59, 36.65], [1.17, 3.02, 36.64], [4.44, 0.69, 36.64], [4.44, 3.0, 36.64], [4.43, 7.62, 36.64], [6.04, 0.68, 34.97], [2.83, 0.69, 34.97], [6.1, 5.31, 34.77], [2.77, 5.31, 34.77], [4.43, 2.97, 33.16], [4.4, 7.67, 33.12], [1.16, 5.34, 33.1], [1.15, 7.64, 33.2], [1.19, 3.01, 33.04], [2.75, 5.42, 31.4], [6.06, 5.39, 31.46], [2.63, 0.38, 30.88], [5.88, 0.62, 31.37], [1.22, 7.14, 28.92], [1.0, 3.04, 29.87], [4.46, 0.61, 29.48], [4.3, 2.96, 29.67], [4.57, 7.55, 29.27], [6.3, 0.81, 28.0], [3.02, 0.73, 27.62]], "largest_force_eV_per_A": 0.061}, "notes_on_the_results": {"warnings": ["Ag₂MoO₄'s bare levels, and so the dipole, are those of its partly filled plane, and may be far from a real surface's. So may the line-up, where the crystals hardly bond.", "K₂PdCl₆'s bare levels, and so the dipole, are those of its partly filled plane, and may be far from a real surface's. So may the line-up, where the crystals hardly bond.", "Alone, the slab of Ag₂MoO₄ has rearranged, moving an atom of O by 1.2 Å. Its bare levels are that slab's, and the work is measured against it."]}, "run_times": ["structure search with the learned potential PET-MAD and D3 (147 atoms): 465 s on 16 vCPUs (AMD EPYC).", "r²SCAN+rVV10 potentials and edges of a bulk crystal in our DFT code, 2 runs (9 to 14 atoms): 6 to 8 s each on 16 vCPUs (AMD EPYC, Intel Xeon).", "HSE06 band edges of a bulk crystal in our DFT code, 2 runs (9 to 14 atoms): 10 to 13 s each on 16 vCPUs (AMD EPYC).", "r²SCAN+rVV10 relaxation of a slab in our DFT code, 3 runs (63 to 147 atoms): 51 to 558 s each on 16 vCPUs (AMD EPYC, Intel Xeon).", "r²SCAN+rVV10 single point of a slab in our DFT code, 3 runs (63 to 147 atoms): 31 to 467 s each on 16 vCPUs (AMD EPYC, Intel Xeon)."]}